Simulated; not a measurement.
{"material": "perovskite BaTiO₃ with 2 Na for Ba and 2 Nb for Ti in 8 formula units, with its cations in a quasi-random order, stress-free", "wanted": "its energy against competing phases", "series": ["perovskite ATiO₃ with 2 Na for A and 2 Nb for Ti in 8 formula units, with its cations in a quasi-random order, stress-free: A changes", "perovskite BaTiO₃ with 2 Na for Ba and 2 M for Ti in 8 formula units, with its cations in a quasi-random order, stress-free: M changes", "perovskite BaTiO₃ with 2 Na for Ba in 8 formula units, made neutral, with its cations in a quasi-random order, stress-free: what makes it neutral changes", "perovskite BaTiO₃ with 2 M for Ba and 2 Nb for Ti in 8 formula units, with its cations in a quasi-random order, stress-free: M changes", "perovskite BaTiO₃ with n times 1 Na for Ba and 1 Nb for Ti, with its cations in a quasi-random order, stress-free: the share changes"], "method": "Plane-wave PAW DFT in VASP 6.6.1 (a patched build, r10 and r13), at 0 K and without spin, in a neutral periodic cell, Ba₆Na₂Ti₆Nb₂O₂₄. It has a cutoff of 600 eV, mostly the GW potentials, a correction for Pulay stress, and 8 k-points, moved a quarter of a step off Γ. Its cations' order is the one in that cell whose pair correlations are nearest to a random alloy's. The learned potential PET-MAD searched for distortions from 34 shaken starts, and PBEsol relaxed its lowest 3 minima and went on from the lowest. As the cell repeats, its added Na and Nb atoms form endless rows of sites under 4 Å apart. Each functional relaxed the atoms and the lattice itself, and went on downhill wherever a vibration at Γ was unstable, alone or with a strain, whose stiffness was taken from the learned potential. So only distortions with this cell's period were tried. Each other phase has its own search and relaxations, in a cell and on a k-mesh of its own. HSE06's energies are for the r²SCAN+rVV10 structures, as PBEsol's on a fine k-mesh plus the hybrid's change from it on a coarse one.", "definitions": "A formula unit is that of the undoped host, BaTiO₃, with its share of any added or missing atoms. Energies have no zero-point or thermal part, and no surfaces. A cell's framework is the bonds of the cations on Ti's sites, up to 1.3 times each one's mean length. The cell counts as its phase while it keeps most of the ideal framework's bonds, gains few others, and keeps roughly its shape, so it may be tilted, distorted, or rebuilt around a dopant. Coordinations are Hoppe's effective ones. Other compounds of these elements, which weren't tried, may lie lower.", "known_errors": ["These energies have no check against measurements for such oxides.", "In four cases, finer k-meshes moved these energies by up to 1.5 meV per formula unit (6% of that difference), and HSE06's by up to 4 meV (1% of that one).", "A doped cell is one arrangement, and not an average over them. So the arrangement, and the cell's shape, can decide the sign of a change, and of a trend with the share.", "The learned potential slightly favours polar forms. Of the first 135 cells that were searched again from another seed, two ended lower, by 1 and 4 meV per formula unit. "], "a_formula_unit_could_split_into": {"perovskite BaTiO₃": 0.75, "perovskite NaNbO₃": 0.25}, "its energy over the compounds into which it could split, in meV per formula unit": {"r²SCAN+rVV10": 87.2, "PBEsol": 55.7, "LDA": 72.9, "HSE06": 60.7, "methods_agree_on_the_sign": "yes"}, "each_phase_in_r²SCAN+rVV10": {"perovskite": {"space_group": "Cm", "a_b_c_A": [4.041, 3.972, 3.972], "volume_per_formula_unit_A3": 63.76, "mean_bond_A_and_coordination": {"Na": [2.746, 10.2], "Ba": [2.822, 11.8], "Ti": [1.94, 5.0], "Nb": [1.981, 5.8]}, "framework's_bonds": {"ideal": 48, "lost": 0, "new": 0}, "largest_shift_from_an_ideal_site_A": 0.32, "HSE06_gap_eV": 3.52}, "perovskite BaTiO₃": {"space_group": "R3m", "a_b_c_A": [4.005, 4.005, 4.007], "volume_per_formula_unit_A3": 64.27, "mean_bond_A_and_coordination": {"Ba": [2.829, 11.9], "Ti": [1.952, 5.1]}, "framework's_bonds": {"ideal": 24, "lost": 0, "new": 0}, "largest_shift_from_an_ideal_site_A": 0.19, "HSE06_gap_eV": 3.87}, "perovskite NaNbO₃": {"space_group": "Cc", "a_b_c_A": [3.897, 3.897, 3.894], "volume_per_formula_unit_A3": 59.13, "mean_bond_A_and_coordination": {"Na": [2.442, 6.3], "Nb": [1.959, 5.4]}, "framework's_bonds": {"ideal": 24, "lost": 0, "new": 0}, "largest_shift_from_an_ideal_site_A": 0.4, "HSE06_gap_eV": 4.3}}, "run_times": ["a search with the learned potential PET-MAD, 3 runs (20 to 40 atoms): 81 to 188 s each on 16 vCPUs (AMD EPYC, Intel Xeon).", "PBEsol relaxation in VASP, 4 runs (40 atoms): 416 to 730 s each on 32 vCPUs (AMD EPYC).", "PBEsol forces on displaced atoms in VASP, 4 runs (40 atoms): 1,789 to 2,115 s each on 32 vCPUs (AMD EPYC).", "r²SCAN+rVV10 relaxation in VASP (40 atoms): 1,490 s on 32 vCPUs (AMD EPYC).", "PBEsol permittivity and Born charges by perturbation theory in VASP, 2 runs (40 atoms): 2,031 to 4,689 s each on 32 vCPUs (AMD EPYC).", "r²SCAN+rVV10 forces on displaced atoms in VASP, 5 runs (40 atoms): 849 to 1,829 s each on 32 vCPUs (AMD EPYC, Intel Xeon).", "r²SCAN+rVV10 forces on a crystal that slides across the grid in VASP, 4 runs (20 to 40 atoms): 368 to 1,704 s each on 16 vCPUs (AMD EPYC, Intel Xeon).", "r²SCAN+rVV10 relaxation under constant forces in VASP, 9 runs (40 atoms): 1,049 to 3,471 s each on 32 vCPUs (AMD EPYC, Intel Xeon).", "r²SCAN+rVV10 levels on a fine mesh in VASP (40 atoms): 1,183 s on 32 vCPUs (Intel Xeon).", "PBEsol relaxation under constant forces in VASP, 3 runs (40 atoms): 217 to 1,264 s each on 32 vCPUs (AMD EPYC).", "PBEsol levels on a fine mesh in VASP, 2 runs (40 atoms): 626 to 1,054 s each on 32 vCPUs (AMD EPYC).", "LDA relaxation in VASP (40 atoms): 542 s on 32 vCPUs (AMD EPYC).", "LDA forces on displaced atoms in VASP, 3 runs (40 atoms): 382 to 1,270 s each on 32 vCPUs (AMD EPYC).", "LDA permittivity and Born charges by perturbation theory in VASP (40 atoms): 2,392 s on 32 vCPUs (AMD EPYC).", "LDA relaxation under constant forces in VASP, 3 runs (40 atoms): 582 to 1,230 s each on 32 vCPUs (AMD EPYC).", "LDA levels on a fine mesh in VASP (40 atoms): 698 s on 32 vCPUs (AMD EPYC).", "HSE06 single point in VASP, 3 runs (20 to 40 atoms): 344 to 838 s each on 32 vCPUs (AMD EPYC, Intel Xeon).", "dielectric-dependent hybrid single point in VASP (40 atoms): 1,038 s on 32 vCPUs (AMD EPYC).", "PBEsol relaxation in VASP, 8 runs (20 atoms): 161 to 265 s each on 16 vCPUs (AMD EPYC, Intel Xeon).", "PBEsol forces on displaced atoms in VASP, 4 runs (20 atoms): 767 to 845 s each on 16 vCPUs (AMD EPYC).", "r²SCAN+rVV10 relaxation in VASP, 3 runs (20 atoms): 574 to 1,272 s each on 16 vCPUs (AMD EPYC).", "PBEsol permittivity and Born charges by perturbation theory in VASP, 2 runs (20 atoms): 672 to 1,120 s each on 16 vCPUs (AMD EPYC, Intel Xeon).", "r²SCAN+rVV10 forces on displaced atoms in VASP, 6 runs (20 atoms): 474 to 859 s each on 16 vCPUs (AMD EPYC).", "LDA relaxation in VASP, 2 runs (20 atoms): 174 to 279 s each on 16 vCPUs (AMD EPYC, Intel Xeon).", "LDA forces on displaced atoms in VASP, 2 runs (20 atoms): 485 to 547 s each on 16 vCPUs (AMD EPYC).", "PBEsol levels on a fine mesh in VASP, 2 runs (20 atoms): 190 to 291 s each on 16 vCPUs (AMD EPYC)."]}